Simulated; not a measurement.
{"formula": "RbAgS4", "space_group": "P2_12_12_1", "property": "Bader charges", "method": {"name": "r²SCAN+rVV10, with Bader's analysis of the density", "program": "our DFT code", "known_error": "In our tests on over 100 crystals, our DFT code's and VASP's mean charges of an element differed by 0.01 e in the median, and by about 0.3 e at most, in perchlorates, where our DFT code's match a calculation with all the electrons."}, "notes": ["Sites are numbered by element in the order of the structure's list, and are given only where an element's atoms differ by 0.05 e or more.", "A Bader charge is not an oxidation state: in a salt it's usually smaller, and in an alloy it also counts how the atoms share the space.", "Our own script averages the atoms' charges, and gives any maximum of the density on a bond between two like atoms of a non-metal or metalloid to those atoms.", "The remaining notes are on the crystal's structure and ground state.", "r²SCAN+rVV10 puts Cu's and Ag's filled d levels too high, so such a compound's gap is typically 0.6 to 1.1 eV too narrow, and can close."], "values": {"mean_charges_e": {"Rb": 0.84, "Ag": 0.38, "S": -0.3}, "charges_of_unlike_sites_e": {"S1": -0.12, "S2": -0.13, "S3": -0.46, "S4": -0.5}, "mean_basin_volumes_Å3": {"Rb": 27.1, "Ag": 21.1, "S": 25.7}}, "structure": {"cell": {"a": 5.502, "b": 8.521, "c": 12.874}, "sites": [["Rb", "4a", 0.1562, 0.0669, 0.3419], ["Ag", "4a", 0.0328, 0.1375, 0.0629], ["S", "4a", 0.064, 0.5697, 0.9144], ["S", "4a", 0.1207, 0.3676, 0.8252], ["S", "4a", 0.114, 0.6948, 0.6174], ["S", "4a", 0.2054, 0.8712, 0.1067]], "relaxed_in": "r²SCAN+rVV10", "starting_structure": "a guess, made by putting other elements into another crystal's structure, and relaxing or resizing it with learned potentials"}, "ground_state": {"method": "r²SCAN+rVV10", "program": "our DFT code", "energy_above_hull_meV_per_atom": 13, "magnetic_order": "none"}, "run_times": {"this_property": ["Our DFT code, r²SCAN+rVV10 single point with Bader charges (24 atoms, 60 k-points): 35 s on 16 vCPUs (Intel Xeon)."]}}